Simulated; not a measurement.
{"material": "amorphous Si₈₀Mg₂₀ oxynitride with 37% N", "family": "silicate, aluminate and oxynitride glasses", "design": {"Al": 0, "Mg": 20, "Sr": 0, "La": 0, "Y": 0, "Sc": 0, "Ta": 0, "Ti": 0, "nitrogen": 37}, "nominal_atomic_percent": {"Si": 31.76, "Mg": 7.94, "O": 37.99, "N": 22.31}, "method": "One small cell of this glass, which a learned potential quenched from the melt. r²SCAN in the DFT code relaxed the atoms without spin, in a cell whose volume the potential had set, and HSE06 was run on the result. A gap lies between a cell's highest filled and lowest empty levels at Γ, so tail and defect states count. The formation energy is from the elements' crystals and O₂ and N₂ molecules, with no correction. The quench is many orders of magnitude faster than any real melt's, and the glass has no hydrogen or pores, so a deposited film may be denser or lighter. This composition may crystallise, unmix or lose nitrogen when it is really melted.", "check_against_measurements": "None of these values has been checked against measurements.", "atoms_in_the_cell": {"Mg": 6, "N": 18, "O": 31, "Si": 26}, "shows_crystalline_order": false, "formation_energy_ev_per_atom": -2.13, "r2scan_gap_ev": 3.369, "hse06_gap_ev": 4.299, "relaxation": {"converged": true, "steps": 5, "energy_change_ev": -0.094, "largest_force_left_ev_per_angstrom": 0.041}, "structure_from_the_learned_potential": {"cubic_cell_side_angstrom": 10.036, "positions_angstrom": {"Mg": [[1.366, 7.124, 7.943], [5.816, 0.995, 3.685], [6.63, 6.303, 9.616], [9.861, 8.433, 5.902], [6.155, 4.549, 4.515], [5.777, 6.913, 2.789]], "N": [[1.712, 3.037, 3.46], [9.487, 2.511, 5.512], [6.52, 2.679, 5.419], [1.737, 3.853, 6.298], [4.53, 3.279, 0.493], [5.289, 6.639, 4.966], [2.898, 0.721, 8.97], [6.219, 6.59, 7.623], [4.42, 8.716, 7.935], [2.92, 0.37, 6.214], [3.276, 6.191, 7.031], [0.074, 4.716, 4.14], [2.613, 7.947, 9.708], [9.425, 7.418, 4.18], [7.928, 0.43, 4.4], [2.807, 3.784, 8.859], [5.765, 4.878, 2.546], [9.314, 1.871, 2.571]], "O": [[2.426, 1.894, 1.193], [0.656, 6.184, 9.83], [9.472, 3.728, 7.99], [4.636, 5.923, 9.359], [9.949, 4.217, 1.502], [7.403, 0.184, 1.016], [6.633, 2.29, 2.149], [5.745, 9.177, 2.867], [9.553, 9.289, 2.379], [8.302, 2.444, 0.022], [1.31, 7.399, 2.109], [2.812, 8.101, 4.86], [7.723, 5.647, 5.384], [8.19, 5.04, 9.75], [4.382, 2.398, 3.033], [5.522, 9.788, 5.567], [7.595, 8.158, 6.015], [2.839, 5.539, 1.074], [2.832, 5.465, 4.469], [6.375, 7.645, 0.932], [4.525, 3.847, 6.691], [0.068, 6.469, 6.458], [2.855, 0.449, 3.442], [0.98, 9.046, 7.446], [0.85, 1.67, 7.693], [8.913, 6.726, 1.582], [6.785, 3.408, 8.099], [7.74, 0.687, 6.815], [5.121, 1.411, 7.504], [0.663, 9.936, 4.631], [4.803, 9.732, 0.452]], "Si": [[0.329, 2.948, 6.834], [1.689, 4.307, 4.637], [6.641, 6.765, 6.044], [2.342, 9.697, 4.767], [3.729, 4.717, 10.019], [9.799, 7.685, 2.618], [0.082, 3.41, 2.94], [3.172, 2.265, 9.807], [2.805, 1.954, 2.777], [9.378, 5.988, 5.036], [8.177, 3.561, 8.91], [1.828, 0.415, 7.596], [4.49, 0.044, 6.857], [3.06, 4.361, 7.24], [7.165, 9.663, 5.711], [3.588, 6.668, 5.284], [1.942, 6.871, 0.721], [6.12, 9.208, 1.288], [7.975, 1.672, 1.405], [8.019, 1.85, 5.57], [5.77, 2.803, 6.943], [5.361, 3.388, 2.005], [9.47, 5.508, 0.688], [3.644, 9.245, 9.438], [9.446, 0.397, 3.529], [4.61, 6.948, 7.95]]}}, "structure_relaxed_by_dft": {"cubic_cell_side_angstrom": 10.036, "positions_angstrom": {"Mg": [[1.357, 7.119, 7.958], [5.806, 0.997, 3.71], [6.639, 6.328, 9.623], [9.861, 8.426, 5.901], [6.179, 4.542, 4.5], [5.772, 6.934, 2.798]], "N": [[1.727, 3.064, 3.433], [9.489, 2.488, 5.507], [6.516, 2.659, 5.398], [1.741, 3.844, 6.287], [4.551, 3.278, 0.487], [5.276, 6.668, 4.966], [2.909, 0.716, 8.953], [6.205, 6.576, 7.628], [4.419, 8.704, 7.964], [2.926, 0.379, 6.21], [3.266, 6.192, 7.035], [0.064, 4.727, 4.144], [2.615, 7.947, 9.746], [9.383, 7.423, 4.174], [7.923, 0.418, 4.41], [2.835, 3.798, 8.862], [5.81, 4.893, 2.536], [9.298, 1.866, 2.574]], "O": [[2.454, 1.889, 1.181], [0.664, 6.175, 9.838], [9.482, 3.704, 7.975], [4.628, 5.945, 9.372], [9.928, 4.215, 1.506], [7.411, 0.185, 1.005], [6.636, 2.284, 2.152], [5.749, 9.21, 2.859], [9.565, 9.286, 2.365], [8.278, 2.449, 0.011], [1.287, 7.353, 2.129], [2.801, 8.109, 4.857], [7.712, 5.654, 5.398], [8.198, 5.046, 9.722], [4.387, 2.421, 3.029], [5.524, 9.781, 5.591], [7.595, 8.159, 6.041], [2.836, 5.518, 1.083], [2.825, 5.478, 4.464], [6.353, 7.666, 0.938], [4.528, 3.837, 6.682], [0.065, 6.477, 6.452], [2.873, 0.455, 3.431], [1.0, 9.028, 7.439], [0.849, 1.644, 7.672], [8.894, 6.725, 1.569], [6.794, 3.41, 8.072], [7.731, 0.694, 6.83], [5.133, 1.408, 7.519], [0.667, 9.938, 4.627], [4.795, 9.754, 0.464]], "Si": [[0.341, 2.922, 6.818], [1.673, 4.321, 4.629], [6.628, 6.77, 6.05], [2.344, 9.705, 4.754], [3.752, 4.72, 10.034], [9.783, 7.677, 2.614], [0.084, 3.405, 2.944], [3.195, 2.264, 9.789], [2.824, 1.965, 2.762], [9.36, 6.001, 5.043], [8.178, 3.562, 8.887], [1.833, 0.396, 7.593], [4.492, 0.036, 6.884], [3.064, 4.356, 7.237], [7.161, 9.659, 5.743], [3.577, 6.676, 5.287], [1.947, 6.861, 0.742], [6.115, 9.225, 1.29], [7.964, 1.672, 1.392], [8.018, 1.84, 5.573], [5.77, 2.791, 6.926], [5.383, 3.407, 2.003], [9.462, 5.508, 0.678], [3.641, 9.24, 9.457], [9.429, 0.379, 3.531], [4.599, 6.933, 7.962]]}}, "run_times": ["a learned potential's quench at 7 K/ps in LAMMPS, 4 melts to a run, 4 runs (403 atoms): 4,484 to 4,550 s each on 4 vCPUs (AMD EPYC).", "a learned potential's quench of 6 small cells in LAMMPS (81 atoms): 314 s on 4 vCPUs (AMD EPYC).", "r²SCAN relaxation, 6 runs (80 to 81 atoms): 15 to 28 s each on 16 vCPUs (AMD EPYC, Intel Xeon).", "r²SCAN single point, 6 runs (80 to 81 atoms): 6 to 10 s each on 16 vCPUs (AMD EPYC, Intel Xeon).", "HSE06 single point, 6 runs (80 to 81 atoms): 12 to 23 s each on 16 vCPUs (AMD EPYC, Intel Xeon)."]}